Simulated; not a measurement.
{"series": "Wet etching by water, helped by ethylenediamine, with 3 further water molecules: Si–H, with H or SiH₃ on the centre", "what_changes": "the number of SiH₃ groups on the centre", "about": "These values are gathered from the members' own records, and the series may have further members that aren't given here. A pair of members is compared in the methods that have both. The methods disagree on it if two put it in opposite orders, each by more than any stated margin, and it's otherwise too close to tell if one is within that margin. Signs are counted likewise. A percentage is null where the mean size is within the margin. Agreement between methods doesn't show that they're right.", "quantities": [{"quantity": "the free-energy barrier at 25 °C, in kJ/mol, as the largest rise from the separate reactants, their complex or an intermediate", "methods_and_checks": ["Each cluster is a free molecule, whose name gives the bond that breaks after a dash, or as atoms 1 and 2 of its SMILES, and one step's rate isn't a film's etch rate. The functionals' values are def2-TZVPD single points by PySCF 2.15.1, in SMD water unless another continuum is named, on B3LYP-D4's structures, which a learned potential proposed, and with B3LYP-D4's vibrations. Any CCSD(T) is Psi4 1.11's DLPNO, with MP2's correction to the basis limit and ωB97M-V's solvation. The separate reactants are the cluster alone, and the etchant with its waters, each at 1 mol/L but for water, which is pure. Every method's barrier is along the path whose top is the lowest found by ωB97M-V, though it may start from a minimum beside that path, and every method's highest free energy is on that same path, which needn't be the lowest by the other methods. These calculations missed their check against measurements. ωB97M-V's barriers are 13 kJ/mol (17%) off on average for molecules in water, and order 49 of 53 clearly different pairs rightly, but its differences are about as far off as the measured ones are large. Against films' etch rates it's 27 kJ/mol (30%) off for Si, Ge and their compounds, and 44 (54%) too low for metals' oxides. It orders only 24 of 35 clear pairs of films rightly, and wrongly makes nitride faster than silica in dilute HF, and Ge slower than Si in H₂O₂.", "Water's own path also runs in such a bath, so a barrier above water's doesn't mean that this etchant slows the step."], "members": [{"member": "SiH(SiH₃)₂–H", "note": "Associative.", "ωB97M-V": 85.2, "PBE0-D3(BJ)": 72.8, "r²SCAN-D4": 67.9, "LC-ωPBE-D3(BJ)": 82.1, "ωB97M-V in C-PCM": 83.8}, {"member": "Si(SiH₃)₃–H", "note": "Associative.", "ωB97M-V": 90.5, "PBE0-D3(BJ)": 83.2, "r²SCAN-D4": 77.2, "LC-ωPBE-D3(BJ)": 88.8, "ωB97M-V in C-PCM": 91.3}], "agreement": {"margin": 4.0, "all methods": {"on_each_member's_sign": {"agree": 2, "disagree": 0}, "on_each_pair's_order": {"agree": 1, "disagree": 0}}, "PBE0-D3(BJ) against ωB97M-V": {"on_each_member's_sign": {"agree": 2, "disagree": 0}, "on_each_pair's_order": {"agree": 1, "disagree": 0}, "mean_difference": -9.85, "mean_absolute_difference_as_percent_of_the_mean_size": 11.2, "mean_absolute_difference_in_changes_between_members_as_percent_of_their_mean_size": 96.2}, "r²SCAN-D4 against ωB97M-V": {"on_each_member's_sign": {"agree": 2, "disagree": 0}, "on_each_pair's_order": {"agree": 1, "disagree": 0}, "mean_difference": -15.3, "mean_absolute_difference_as_percent_of_the_mean_size": 17.4, "mean_absolute_difference_in_changes_between_members_as_percent_of_their_mean_size": 75.5}, "LC-ωPBE-D3(BJ) against ωB97M-V": {"on_each_member's_sign": {"agree": 2, "disagree": 0}, "on_each_pair's_order": {"agree": 1, "disagree": 0}, "mean_difference": -2.4, "mean_absolute_difference_as_percent_of_the_mean_size": 2.7, "mean_absolute_difference_in_changes_between_members_as_percent_of_their_mean_size": 26.4}, "ωB97M-V in C-PCM against ωB97M-V": {"on_each_member's_sign": {"agree": 2, "disagree": 0}, "on_each_pair's_order": {"agree": 1, "disagree": 0}, "mean_difference": -0.3, "mean_absolute_difference_as_percent_of_the_mean_size": 1.3, "mean_absolute_difference_in_changes_between_members_as_percent_of_their_mean_size": 41.5}}}, {"quantity": "the path's highest free energy above the separate reactants at 25 °C, in kJ/mol", "methods_and_checks": ["Each cluster is a free molecule, whose name gives the bond that breaks after a dash, or as atoms 1 and 2 of its SMILES, and one step's rate isn't a film's etch rate. The functionals' values are def2-TZVPD single points by PySCF 2.15.1, in SMD water unless another continuum is named, on B3LYP-D4's structures, which a learned potential proposed, and with B3LYP-D4's vibrations. Any CCSD(T) is Psi4 1.11's DLPNO, with MP2's correction to the basis limit and ωB97M-V's solvation. The separate reactants are the cluster alone, and the etchant with its waters, each at 1 mol/L but for water, which is pure. Every method's barrier is along the path whose top is the lowest found by ωB97M-V, though it may start from a minimum beside that path, and every method's highest free energy is on that same path, which needn't be the lowest by the other methods. These calculations missed their check against measurements. ωB97M-V's barriers are 13 kJ/mol (17%) off on average for molecules in water, and order 49 of 53 clearly different pairs rightly, but its differences are about as far off as the measured ones are large. Against films' etch rates it's 27 kJ/mol (30%) off for Si, Ge and their compounds, and 44 (54%) too low for metals' oxides. It orders only 24 of 35 clear pairs of films rightly, and wrongly makes nitride faster than silica in dilute HF, and Ge slower than Si in H₂O₂.", "Water's own path also runs in such a bath, so a barrier above water's doesn't mean that this etchant slows the step."], "members": [{"member": "SiH(SiH₃)₂–H", "ωB97M-V": 85.2, "PBE0-D3(BJ)": 72.8, "r²SCAN-D4": 67.9, "LC-ωPBE-D3(BJ)": 82.1, "ωB97M-V in C-PCM": 83.8}, {"member": "Si(SiH₃)₃–H", "ωB97M-V": 90.5, "PBE0-D3(BJ)": 83.2, "r²SCAN-D4": 77.2, "LC-ωPBE-D3(BJ)": 88.8, "ωB97M-V in C-PCM": 91.3}], "agreement": {"margin": 4.0, "all methods": {"on_each_member's_sign": {"agree": 2, "disagree": 0}, "on_each_pair's_order": {"agree": 1, "disagree": 0}}, "PBE0-D3(BJ) against ωB97M-V": {"on_each_member's_sign": {"agree": 2, "disagree": 0}, "on_each_pair's_order": {"agree": 1, "disagree": 0}, "mean_difference": -9.85, "mean_absolute_difference_as_percent_of_the_mean_size": 11.2, "mean_absolute_difference_in_changes_between_members_as_percent_of_their_mean_size": 96.2}, "r²SCAN-D4 against ωB97M-V": {"on_each_member's_sign": {"agree": 2, "disagree": 0}, "on_each_pair's_order": {"agree": 1, "disagree": 0}, "mean_difference": -15.3, "mean_absolute_difference_as_percent_of_the_mean_size": 17.4, "mean_absolute_difference_in_changes_between_members_as_percent_of_their_mean_size": 75.5}, "LC-ωPBE-D3(BJ) against ωB97M-V": {"on_each_member's_sign": {"agree": 2, "disagree": 0}, "on_each_pair's_order": {"agree": 1, "disagree": 0}, "mean_difference": -2.4, "mean_absolute_difference_as_percent_of_the_mean_size": 2.7, "mean_absolute_difference_in_changes_between_members_as_percent_of_their_mean_size": 26.4}, "ωB97M-V in C-PCM against ωB97M-V": {"on_each_member's_sign": {"agree": 2, "disagree": 0}, "on_each_pair's_order": {"agree": 1, "disagree": 0}, "mean_difference": -0.3, "mean_absolute_difference_as_percent_of_the_mean_size": 1.3, "mean_absolute_difference_in_changes_between_members_as_percent_of_their_mean_size": 41.5}}}]}